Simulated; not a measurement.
{"formula": "BaYPt2P2", "space_group": "P-3m1", "property": "Bader charges", "method": {"name": "r²SCAN, with Bader's analysis of the density", "program": "our DFT code", "known_error": "In our tests on over 100 crystals, our DFT code's and VASP's mean charges of an element differed by 0.01 e in the median, and by about 0.3 e at most, in perchlorates, where our DFT code's match a calculation with all the electrons."}, "notes": ["A Bader charge is not an oxidation state: in a salt it's usually smaller, and in an alloy it also counts how the atoms share the space.", "Our own script averages the atoms' charges, and gives any maximum of the density on a bond between two like atoms of a non-metal or metalloid to those atoms.", "Electrons between the atoms, as in an electride, count as an atom's unless the density has a maximum there.", "The values leave out spin–orbit coupling."], "values": {"mean_charges_e": {"Ba": 1.32, "Y": 1.9, "Pt": -0.94, "P": -0.68}, "mean_basin_volumes_Å3": {"Ba": 25.4, "Y": 14.3, "Pt": 24.3, "P": 20.5}}, "structure": {"cell": {"a": 4.148, "c": 8.675}, "sites": [["Ba", "1a", 0, 0, 0], ["Y", "1b", 0, 0, 0.5], ["Pt", "2d", "1/3", "2/3", 0.2824], ["P", "2d", "1/3", "2/3", 0.723]], "relaxed_in": "r²SCAN", "starting_structure": "a guess, made by putting other elements into a structure that a learned potential had relaxed, and scaling its cell"}, "ground_state": {"method": "r²SCAN", "program": "our DFT code", "energy_above_hull_meV_per_atom": 16, "magnetic_order": "none"}, "run_times": {"this_property": ["Our DFT code, r²SCAN single point with Bader charges (6 atoms, 882 k-points): 13 s on 4 vCPUs (AMD EPYC)."]}}